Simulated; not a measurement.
{"series": "Ordered monolayers: R–NH₂ → RNH₂*; bare Pt(111); 3.75 molecules per nm²", "what_changes": "the tail", "about": "These values are gathered from the members' own records, and the series may have further members that aren't given here. A pair of members is compared in the methods that have both. The methods disagree on it if two put it in opposite orders, each by more than any stated margin, and it's otherwise too close to tell if one is within that margin. Signs are counted likewise. A percentage is null where the mean size is within the margin. Agreement between methods doesn't show that they're right.", "quantities": [{"quantity": "the energy of the equation, per molecule, in eV", "methods_and_checks": ["Plane-wave PAW DFT in VASP 6.6.1, at 0 K with no vibrations. rev-vdW-DF2 relaxed the structures, and r²SCAN+rVV10, optB88-vdW and BEEF-vdW are single points on those. These calculations missed our marks against measured monolayers, as their changes of work function are off by 69 to 87%, mostly too negative, and their energies are unchecked. A second, harder search of 55 random layers found a packing over 0.1 eV lower for 3 of them, by up to 0.3 eV (16%). It moved their changes of work function, which depend strongly on the packing, by about 0.14 eV (12%) on average, and by up to 1.6 eV."], "members": [{"member": "R = butyl", "rev-vdW-DF2": -1.38, "r²SCAN+rVV10": -1.54, "optB88-vdW": -1.48, "BEEF-vdW": -0.83}, {"member": "R = phenyl", "note": "Not every molecule has a bond to the face, going by distances. A ring has leant over, and binds the metal through its own carbons, so its values are unlike an upright layer's, which in BEEF-vdW is often the lower.", "rev-vdW-DF2": -1.44, "r²SCAN+rVV10": -1.66, "optB88-vdW": -1.41, "BEEF-vdW": -0.67}, {"member": "R = octyl", "rev-vdW-DF2": -1.72, "r²SCAN+rVV10": -1.89, "optB88-vdW": -1.96, "BEEF-vdW": -1.13}, {"member": "R = 1H,1H,2H,2H-perfluorodecyl", "rev-vdW-DF2": -1.73, "r²SCAN+rVV10": -2.13, "optB88-vdW": -2.24, "BEEF-vdW": -1.47}, {"member": "R = dodecyl", "rev-vdW-DF2": -2.07, "r²SCAN+rVV10": -2.24, "optB88-vdW": -2.44, "BEEF-vdW": -1.42}, {"member": "R = octadecyl", "rev-vdW-DF2": -2.59, "r²SCAN+rVV10": -2.76, "optB88-vdW": -3.17, "BEEF-vdW": -1.86}], "agreement": {"margin": 0.1, "all methods": {"on_each_member's_sign": {"agree": 6, "disagree": 0}, "on_each_pair's_order": {"agree": 12, "disagree": 1, "too_close_to_tell": 2}}, "r²SCAN+rVV10 against rev-vdW-DF2": {"on_each_member's_sign": {"agree": 6, "disagree": 0}, "on_each_pair's_order": {"agree": 13, "disagree": 0, "too_close_to_tell": 2}, "mean_difference": -0.215, "mean_absolute_difference_as_percent_of_the_mean_size": 11.8, "mean_absolute_difference_in_changes_between_members_as_percent_of_their_mean_size": 17.0}, "optB88-vdW against rev-vdW-DF2": {"on_each_member's_sign": {"agree": 6, "disagree": 0}, "on_each_pair's_order": {"agree": 13, "disagree": 0, "too_close_to_tell": 2}, "mean_difference": -0.295, "mean_absolute_difference_as_percent_of_the_mean_size": 16.7, "mean_absolute_difference_in_changes_between_members_as_percent_of_their_mean_size": 55.5}, "BEEF-vdW against rev-vdW-DF2": {"on_each_member's_sign": {"agree": 6, "disagree": 0}, "on_each_pair's_order": {"agree": 12, "disagree": 0, "too_close_to_tell": 3}, "mean_difference": 0.592, "mean_absolute_difference_as_percent_of_the_mean_size": 32.5, "mean_absolute_difference_in_changes_between_members_as_percent_of_their_mean_size": 39.6}}}, {"quantity": "the change of work function, in eV", "methods_and_checks": ["Plane-wave PAW DFT in VASP 6.6.1, at 0 K with no vibrations. rev-vdW-DF2 relaxed the structures, and r²SCAN+rVV10, optB88-vdW and BEEF-vdW are single points on those. These calculations missed our marks against measured monolayers, as their changes of work function are off by 69 to 87%, mostly too negative, and their energies are unchecked. A second, harder search of 55 random layers found a packing over 0.1 eV lower for 3 of them, by up to 0.3 eV (16%). It moved their changes of work function, which depend strongly on the packing, by about 0.14 eV (12%) on average, and by up to 1.6 eV."], "members": [{"member": "R = butyl", "rev-vdW-DF2": -3.16, "r²SCAN+rVV10": -3.2, "optB88-vdW": -3.15, "BEEF-vdW": -3.07}, {"member": "R = phenyl", "note": "Not every molecule has a bond to the face, going by distances. A ring has leant over, and binds the metal through its own carbons, so its values are unlike an upright layer's, which in BEEF-vdW is often the lower.", "rev-vdW-DF2": -2.54, "r²SCAN+rVV10": -2.58, "optB88-vdW": -2.53, "BEEF-vdW": -2.42}, {"member": "R = octyl", "rev-vdW-DF2": -3.16, "r²SCAN+rVV10": -3.21, "optB88-vdW": -3.15, "BEEF-vdW": -3.09}, {"member": "R = 1H,1H,2H,2H-perfluorodecyl", "rev-vdW-DF2": -2.08, "r²SCAN+rVV10": -2.12, "optB88-vdW": -2.07, "BEEF-vdW": -1.97}, {"member": "R = dodecyl", "rev-vdW-DF2": -3.16, "r²SCAN+rVV10": -3.2, "optB88-vdW": -3.15, "BEEF-vdW": -3.09}, {"member": "R = octadecyl", "rev-vdW-DF2": -3.16, "r²SCAN+rVV10": -3.2, "optB88-vdW": -3.15, "BEEF-vdW": -3.09}], "agreement": {"margin": 0.3, "all methods": {"on_each_member's_sign": {"agree": 6, "disagree": 0}, "on_each_pair's_order": {"agree": 9, "disagree": 0, "too_close_to_tell": 6}}, "r²SCAN+rVV10 against rev-vdW-DF2": {"on_each_member's_sign": {"agree": 6, "disagree": 0}, "on_each_pair's_order": {"agree": 9, "disagree": 0, "too_close_to_tell": 6}, "mean_difference": -0.0417, "mean_absolute_difference_as_percent_of_the_mean_size": 1.4, "mean_absolute_difference_in_changes_between_members_as_percent_of_their_mean_size": 0.7}, "optB88-vdW against rev-vdW-DF2": {"on_each_member's_sign": {"agree": 6, "disagree": 0}, "on_each_pair's_order": {"agree": 9, "disagree": 0, "too_close_to_tell": 6}, "mean_difference": 0.01, "mean_absolute_difference_as_percent_of_the_mean_size": 0.3, "mean_absolute_difference_in_changes_between_members_as_percent_of_their_mean_size": 0.0}, "BEEF-vdW against rev-vdW-DF2": {"on_each_member's_sign": {"agree": 6, "disagree": 0}, "on_each_pair's_order": {"agree": 9, "disagree": 0, "too_close_to_tell": 6}, "mean_difference": 0.0883, "mean_absolute_difference_as_percent_of_the_mean_size": 3.1, "mean_absolute_difference_in_changes_between_members_as_percent_of_their_mean_size": 5.4}}}]}